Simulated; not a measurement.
{"formula": "FrRb3H4", "space_group": "I4/mmm", "property": "effective masses", "method": {"name": "r²SCAN+rVV10 without spin–orbit coupling or phonons, as the bare bands' conductivity masses, averaged over each edge's carriers at 300 K", "program": "The DFT code and BoltzTraP2 26.3.1", "known_error": "In our tests against HSE06 with spin–orbit coupling, r²SCAN's mean masses were 8% off for the electrons of 12 semiconductors and 13% off for the holes of nine, which were mostly too light."}, "notes": ["A carrier's mass is the harmonic mean over directions.", "The distance to the next band is the least at one k-point, among the states within 0.1 eV of the edge.", "Spin–orbit coupling on its heavy atoms can change the masses markedly.", "Coordinates of k are in the reciprocal axes of the conventional cell.", "The remaining notes are on the crystal's structure and ground state.", "Nearly all the compounds of Fr from which the hull is built are copies of like elements' compounds, so a missing competing phase is likelier than usual.", "The gap in r²SCAN+rVV10 is typically 20 to 30% too narrow, by our tests."], "values": {"electron_mass_mₑ": 0.5, "electron_masses_by_direction_mₑ": {"in the ab plane": 0.5, "along c": 0.49}, "electron_density_of_states_mass_mₑ": 0.79, "effective_density_of_conduction_states_at_300_K_per_cm3": 1.8e+19, "conduction_bottom_at": "zone-boundary point k = (0.5, 0.5, 0)", "distance_to_the_next_conduction_band_eV": 0.26, "hole_mass_mₑ": 0.84, "hole_masses_by_direction_mₑ": {"in the ab plane": 0.72, "along c": 1.3}, "hole_density_of_states_mass_mₑ": 1.3, "effective_density_of_valence_states_at_300_K_per_cm3": 3.7e+19, "valence_top_at": "zone-boundary point k = (0.5, 0.5, 0)", "distance_to_the_next_valence_band_eV": 0.17}, "structure": {"cell": {"a": 6.103, "c": 12.134}, "sites": [["Fr", "2a", 0, 0, 0], ["Rb", "2b", 0, 0, 0.5], ["Rb", "4d", 0, 0.5, 0.25], ["H", "4c", 0, 0.5, 0], ["H", "4e", 0, 0, 0.2624]], "relaxed_in": "r²SCAN+rVV10", "starting_structure": "a guess, made by putting other elements into another crystal's structure, with its cell estimated from like compounds, by learned potentials and a fit to DFT's volumes"}, "ground_state": {"method": "r²SCAN+rVV10", "program": "dft", "energy_above_hull_meV_per_atom": 15, "magnetic_order": "none"}, "run_times": {"this_property": ["r²SCAN+rVV10 single point with band energies, 2 runs (8 atoms, 75 k-points): 11 s (bands at 30 k-points) and 12 s (bands at 32 k-points) on 4 vCPUs (AMD EPYC).", "r²SCAN+rVV10 single point with band energies, 4 runs (8 atoms, 75 k-points): from 11 s (bands at 129 k-points) to 17 s (bands at 107 k-points) on 16 vCPUs (Intel Xeon), summing to 59 s.", "BoltzTraP2, band interpolation and Boltzmann transport (8 atoms, 5 bands, 278 irreducible k-points): 8 s on 4 vCPUs (AMD EPYC).", "Together these used 18 vCPU-minutes."]}}